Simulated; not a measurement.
{"series": "Local modes of Be on a site of Al paired with another defect, in zinc-blende AlAs", "what_changes": "the partner, with the pair's charge", "about": "These values are gathered from the members' own records, and the series may have further members that aren't given here. A pair of members is compared in the methods that have both. The methods disagree on it if two put it in opposite orders, each by more than any stated margin, and it's otherwise too close to tell if one is within that margin. Signs are counted likewise. A percentage is null where the mean size is within the margin. Agreement between methods doesn't show that they're right.", "quantities": [{"quantity": "the harmonic wavenumber of the highest local vibrational mode of the defect's light atoms and their neighbours, in cm⁻¹", "methods_and_checks": ["Plane-wave PAW DFT in VASP, by finite displacements, in cells of 64 to 224 sites. Each method relaxes the defect itself, on one fixed lattice. A mode counts as local only outside the host's phonon bands, so a defect with none may still vibrate faster than one whose mode lies in a gap between them. Another method's value is for the mode that is highest in r²SCAN, though it may not be that method's own highest. It's r²SCAN's value times their ratio, which may be from a smaller cell or fewer k-points. A small v is a vacancy. For modes of heavier atoms, r²SCAN passed a check against 45 measured lines in semiconductors, with none in an oxide. It found no mode for one. Its harmonic values of the rest were 2.0% off on average and 9% at worst, and its changes between defects in one host were 8% off, with the right sign in 269 of the 270 that were over 3%. HSE06 was about 2% off, and PBEsol and RPBE 3 to 4% too low."], "members": [{"member": "Be_Al–v_As(+2)", "note": "In r²SCAN it lies 38% above the host's phonon bands. The light atom with the largest share is Be (92%), which is nearest to As at 2.21 Å and As at 2.21 Å.", "r²SCAN": 557.0, "HSE06": 561.0, "PBEsol": 569.0, "RPBE": 582.0}, {"member": "Be_Al–v_As(-1)", "note": "In r²SCAN it lies 36% above the host's phonon bands. The light atom with the largest share is Be (92%), which is nearest to As at 2.22 Å and As at 2.22 Å.", "r²SCAN": 549.0, "HSE06": 568.0, "PBEsol": 563.0, "RPBE": 567.0}, {"member": "Be_Al–v_As(0)", "note": "In r²SCAN it lies 36% above the host's phonon bands. The light atom with the largest share is Be (92%), which is nearest to As at 2.22 Å and As at 2.22 Å.", "r²SCAN": 550.0, "HSE06": 563.0, "PBEsol": 563.0, "RPBE": 573.0}, {"member": "Be_Al–O_As(0)", "note": "In r²SCAN it lies 38% above the host's phonon bands. The light atom with the largest share is Be (92%), which is nearest to As at 2.22 Å and As at 2.22 Å.", "r²SCAN": 555.0, "HSE06": 565.0, "PBEsol": 563.0, "RPBE": 571.0}, {"member": "Be_Al–Si_Al(0)", "note": "In r²SCAN it lies 17% above the host's phonon bands. The light atom with the largest share is Be (90%), which is nearest to As at 2.30 Å and As at 2.30 Å.", "r²SCAN": 473.0, "HSE06": 479.0, "PBEsol": 473.0, "RPBE": 479.0}, {"member": "Be_Al–Te_As(0)", "note": "In r²SCAN it lies 22% above the host's phonon bands. The light atom with the largest share is Be (91%), which is nearest to As at 2.27 Å and As at 2.27 Å.", "r²SCAN": 494.0, "HSE06": 511.0, "PBEsol": 507.0, "RPBE": 512.0}], "agreement": {"margin": 10.0, "all methods": {"on_each_member's_sign": {"agree": 6, "disagree": 0}, "on_each_pair's_order": {"agree": 9, "disagree": 0, "too_close_to_tell": 6}}, "HSE06 against r²SCAN": {"on_each_member's_sign": {"agree": 6, "disagree": 0}, "on_each_pair's_order": {"agree": 9, "disagree": 0, "too_close_to_tell": 6}, "mean_difference": 11.5, "mean_absolute_difference_as_percent_of_the_mean_size": 2.2, "mean_absolute_difference_in_changes_between_members_as_percent_of_their_mean_size": 18.4}, "PBEsol against r²SCAN": {"on_each_member's_sign": {"agree": 6, "disagree": 0}, "on_each_pair's_order": {"agree": 9, "disagree": 0, "too_close_to_tell": 6}, "mean_difference": 10.0, "mean_absolute_difference_as_percent_of_the_mean_size": 1.9, "mean_absolute_difference_in_changes_between_members_as_percent_of_their_mean_size": 14.2}, "RPBE against r²SCAN": {"on_each_member's_sign": {"agree": 6, "disagree": 0}, "on_each_pair's_order": {"agree": 9, "disagree": 0, "too_close_to_tell": 6}, "mean_difference": 17.7, "mean_absolute_difference_as_percent_of_the_mean_size": 3.3, "mean_absolute_difference_in_changes_between_members_as_percent_of_their_mean_size": 19.2}}}]}